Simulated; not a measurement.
{"formula": "LiBa3PtO6", "space_group": "R-3c", "property": "magnetic ground state among collinear orders", "method": {"name": "r²SCAN", "program": "dft", "known_error": "On oxides and halides that come out as metals without a U in our tests, it told rightly whether a magnet has a net moment or is an antiferromagnet in 25 of 44, and gave moments to 32 of 38 that have no magnetic order. Its competing phases and elements may have used any of our builds. Put on one zero, their energies agreed within 0.13 meV per atom in nine of ten, but about one magnetic run in fifty ended in another state."}, "notes": ["The moments are spins alone, and a site's is that within a sphere whose radius is about 0.4 of its atom's shortest bond.", "The values with spin–orbit coupling rest on a further run, with no atom moved and the spins started along c. All the others leave it out.", "Without a U, r²SCAN can turn an insulating oxide or halide with moments into a metal.", "The magnetic orders were compared without spin–orbit coupling, which is strong on Pt, and can change which is lowest.", "r²SCAN can give a metal moments that are too large, or that the real one lacks, and can choose the wrong order."], "caution": "Some of these results are doubtful; see the notes after them.", "values": {"magnetic_order": "ferromagnetic", "kind_of_order_is_decided_in_this_method": true, "net_moment_μB_per_formula_unit": 1.0, "magnetisation_T": 0.068, "site_moments_μB": {"Pt": 0.32, "O": 0.09}, "spin_polarisation_at_fermi_level_percent": -98, "whole_band_gap_of_the_insulating_spin_eV": 3.18, "with_spin_orbit": {"sizes_of_spin_moments_μB": {"Pt": 0.18}, "net_spin_moment_μB_per_formula_unit": 0.55}, "without_it_on_the_same_k_points": {"sizes_of_spin_moments_μB": {"Pt": 0.32}, "net_spin_moment_μB_per_formula_unit": 1.0}, "list_of_orders": [{"order": "parallel spins", "energy_meV_per_magnetic_atom": 0}, {"order": "spins opposed in none of the Pt–Pt pairs at 5.75 Å, 2/3 at 6.16 Å and 2/3 at 7.00 Å", "energy_meV_per_magnetic_atom": 9.1}, {"order": "spins opposed in half of the Pt–Pt pairs at 5.75 Å, 1/6 at 6.16 Å and 1/3 at 7.00 Å", "energy_meV_per_magnetic_atom": 14.3}, {"order": "spins opposed in half of the Pt–Pt pairs at 5.75 Å, half at 6.16 Å and all at 7.00 Å", "energy_meV_per_magnetic_atom": 17.4}, {"order": "spins opposed in all of the Pt–Pt pairs at 5.75 Å, 1/3 at 6.16 Å and 2/3 at 7.00 Å (0.2 μB on Pt)", "energy_meV_per_magnetic_atom": 24}]}, "structure": {"cell": {"a": 10.141, "c": 11.496}, "sites": [["Li", "6a", 0, 0, 0.25], ["Ba", "18e", 0.3576, 0, 0.25], ["Pt", "6b", 0, 0, 0], ["O", "36f", 0.0163, 0.1648, 0.3941]], "relaxed_in": "r²SCAN", "starting_structure": "a guess, made by putting other elements into another crystal's structure, and relaxing or resizing it with learned potentials"}, "ground_state": {"method": "r²SCAN", "program": "dft", "energy_above_hull_meV_per_atom": 0}, "notes_on_the_results": {"notes": ["By their coarse meshes of k-points, the list's energies can be several meV off.", "The polarisation is averaged over about 0.1 eV, and is negative since it favours the minority spin.", "This is the lowest state found from ten collinear starts. The list's distances and energies, per Pt, are from rougher runs with fewer k-points, on the structure relaxed from parallel spins. With the full k-points, and relaxed only where that promised a gain, the best other state lies 9.4 meV per Pt higher. The list leaves out further states, from +18.5 up.", "The Pt ions lie on a symmetry axis and, by a rough count from the net moment, may have their d level partly filled. Uniform strains that split it led to no clearly lower state, but no run started from a Jahn–Teller distortion that alternates from ion to ion. So r²SCAN could have missed a gap that needs such a distortion, or an order of the orbitals or charges.", "The ground state's Fermi level lies about 0.3 eV below a gap of about 2.8 eV, with 2 holes between them for every 22 atoms. It is a half-metal, with its gap in the majority spin."]}}